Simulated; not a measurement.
{"series": "Adsorption of ZrCp(NMe2)3 on metals with adsorbed O", "what_changes": "the metal, with its usual cover of O", "about": "These values are gathered from the members' own records, and the series may have further members that aren't given here. A pair of members is compared in the methods that have both. The methods disagree on it if two put it in opposite orders, each by more than any stated margin, and it's otherwise too close to tell if one is within that margin. Signs are counted likewise. A percentage is null where the mean size is within the margin. Agreement between methods doesn't show that they're right.", "quantities": [{"quantity": "adsorption energy, in eV", "methods_and_checks": ["Plane-wave PAW DFT, with one adsorbate in a periodic slab's cell. A learned potential proposed the poses, r²SCAN+rVV10 relaxed the best, and the other functionals took its lowest structure, which they relaxed again on metals and left as it was elsewhere, so another form may be lower in them. Each value is for the lowest structure found in which the adsorbate stays whole, counted from the clean slab and the free adsorbate, and is negative for binding. A member that reacted in every start, or in effect in its lowest structure, is missing. Reactions weren't searched for and no barrier was calculated, so a member with no remark on a lower product may be only metastable too. Members can also differ in their cell, as each one's coverage shows, and unlike surfaces in their slab's thickness and in how fully they're ended."], "members": [{"member": "Mo(110), with half a layer of O in threefold hollows (2×1)", "note": "0.9 per nm²; Zr bonded to the surface's O at 2.16 Å; the search also met a lower product of a reaction, at -3.35 eV in r²SCAN+rVV10; its class is unchecked against measurements", "r²SCAN+rVV10": -2.23, "rev-vdW-DF2": -1.71, "vdW-DF2": -0.8}, {"member": "Ru(0001), with a quarter layer of O in hcp hollows (2×2)", "note": "1.0 per nm²; Zr bonded to the surface's O at 2.20 Å; its class is unchecked against measurements", "r²SCAN+rVV10": -2.43, "rev-vdW-DF2": -1.88, "vdW-DF2": -1.13}, {"member": "W(110), with half a layer of O in threefold hollows (2×1)", "note": "0.9 per nm²; Zr bonded to the surface's O at 2.19 Å; the search also met a lower product of a reaction, at -2.99 eV in r²SCAN+rVV10; its class is unchecked against measurements", "r²SCAN+rVV10": -1.96, "rev-vdW-DF2": -1.46, "vdW-DF2": -0.45}, {"member": "Ir(111), with a quarter layer of O in fcc hollows (2×2)", "note": "1.0 per nm²; Zr bonded to the surface's O at 2.29 Å; its class is unchecked against measurements", "r²SCAN+rVV10": -2.47, "rev-vdW-DF2": -2.0, "vdW-DF2": -1.3}], "agreement": {"margin": 0.05, "all methods": {"on_each_member's_sign": {"agree": 4, "disagree": 0}, "on_each_pair's_order": {"agree": 5, "disagree": 0, "too_close_to_tell": 1}}, "rev-vdW-DF2 against r²SCAN+rVV10": {"on_each_member's_sign": {"agree": 4, "disagree": 0}, "on_each_pair's_order": {"agree": 5, "disagree": 0, "too_close_to_tell": 1}, "mean_difference": 0.51, "mean_absolute_difference_as_percent_of_the_mean_size": 22.4, "mean_absolute_difference_in_changes_between_members_as_percent_of_their_mean_size": 15.0}, "vdW-DF2 against r²SCAN+rVV10": {"on_each_member's_sign": {"agree": 4, "disagree": 0}, "on_each_pair's_order": {"agree": 5, "disagree": 0, "too_close_to_tell": 1}, "mean_difference": 1.35, "mean_absolute_difference_as_percent_of_the_mean_size": 59.5, "mean_absolute_difference_in_changes_between_members_as_percent_of_their_mean_size": 66.5}}}]}